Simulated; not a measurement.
{"property": "migration barrier, by several methods", "host": "InGaAs2", "host_structure": "ordered zinc-blende", "defect": "interstitial Pd", "charge": 0, "unpaired_electrons": 0, "definition": "The highest point of the lowest path that was found on which the guest can travel without end in at least one direction, counted from the defect's lowest form (a form is a relaxed local minimum), at a fixed charge and spin. As for diffusion in equilibrium, the path needn't pass through that form, though a guest that starts there has to get out of it first. The guest may take a host atom's site while that atom stays beside it (within 3.3 Å for the lowest form, unless the path has a lower one, and about 4.7 Å on the way, or 0.3 Å more in the larger cell). It leaves out the energy to form the defect, and any trapping at others. That path is r²SCAN's, for travel within the (0 0 1) plane. A rough first look in r²SCAN tried the charges +2, +1 and 0. This one was taken as the lowest of those over part of the gap. It needn't be the stable one at a given Fermi level.", "in_every_method": "The structures are r²SCAN's, in fixed supercells on the host's r²SCAN lattice, and the other methods' values are at those. A method shares the doubts of those that it builds on. There is no zero-point, thermal or spin–orbit term, and the two functionals have no added dispersion term. The values are for supercells with no spin polarisation, and a state with opposite moments on two parts of the defect can be lower.", "check_against_measurements": "The measured barriers were of guests and vacancies, mostly in silicon, all under 2.1 eV, and none of a halogen. RPA+ and CCSD(T) came no nearer than r²SCAN. The search can miss a lower form or path, which no later method would mend, and a measured barrier can include trapping or be along a harder direction.", "methods": [{"method": "r²SCAN", "program": "dft", "how": "Plane-wave PAW DFT, on the host's r²SCAN lattice, with the supercell fixed and all atoms free. Forms were relaxed from many starts and joined by climbing-image elastic bands, in r²SCAN at 420 eV, in 64 sites with 2×2×2 k-points. The search then went on from its low forms and hops in 144 sites with one mean-value k-point. In all it took 90 relaxations and 43 bands in r²SCAN. r²SCAN's barrier is from single points on the deciding structures, at 520 eV with 2×2×2 k-points. Those runs were made earlier, and aren't among the times below.", "known_error": "It missed 20 measured barriers in covalent semiconductors by 0.11 eV on average (at worst 0.75 too low).", "barrier_eV": 0.2}, {"method": "HSE06", "program": "dft", "how": "r²SCAN's value, plus the change from r²SCAN to HSE06 in self-consistent single points, in 64 sites at 520 eV with 2×2×2 k-points.", "known_error": "It missed 20 measured barriers in covalent semiconductors by 0.14 eV on average (at worst 0.76 too low).", "barrier_eV": 0.19}, {"method": "RPA+ on r²SCAN's orbitals", "program": "dft", "how": "r²SCAN's value, plus the change from r²SCAN to exact exchange with random-phase correlation and a local short-range correction, evaluated once on r²SCAN's orbitals. That is for the whole cell of 64 sites at 500 eV, without the cores' correlation, at the one k-point (½, ½, 0).", "known_error": "It missed 19 measured barriers in covalent semiconductors by 0.11 eV on average (at worst 0.78 too low). Another k-point moved its change by up to 0.24 eV in a test with a small gap, and by 0.03 or less in four others.", "barrier_eV": 0.21, "each_run_with_its_scf": ["39.0 minutes on 32 vCPUs, with 28 GiB", "37.6 minutes on 32 vCPUs, with 28 GiB"]}, {"method": "RPA+ on HSE06's orbitals", "program": "dft", "how": "HSE06's value, plus the change from HSE06 to exact exchange with random-phase correlation and a local short-range correction, evaluated once on HSE06's orbitals. That is for the whole cell of 64 sites at 500 eV, without the cores' correlation, at the one k-point (½, ½, 0).", "known_error": "It missed 20 measured barriers in covalent semiconductors by 0.11 eV on average (at worst 0.77 too low). Other k-points moved its change by up to 0.05 eV in five hops in Si and Ge.", "doubts": ["Some of these results are doubtful; see the notes after them."], "barrier_eV": 0.2, "each_run_with_its_scf": ["56.1 minutes on 60 vCPUs, with 49 GiB", "64.4 minutes on 60 vCPUs, with 49 GiB"], "notes_on_the_results": {"doubts": ["The program warned of gap_may_close, as given below."]}}, {"method": "CCSD(T) embedded in RPA+", "program": "dft", "how": "The value in RPA+ on HSE06's orbitals, plus the change when coupled cluster with singles, doubles and perturbative triples replaces it for a region around the defect, in the same cell and at the same k-point. It keeps about 8 to 11 virtual natural orbitals for each occupied one, with an MP2 correction for more. The rest of the crystal stays in RPA+.", "known_error": "It missed 20 measured barriers in covalent semiconductors by 0.11 eV on average (at worst 0.73 too low). A larger region or more virtual orbitals moved it by up to 0.03 eV in five simple closed-shell hops.", "why_null": "It wasn't run, since a region of whole shells, with all the nearest neighbours of the atoms that change, would have over about 48 occupied orbitals, the limit that was set for these machines' memory.", "barrier_eV": null}], "warnings_in_those_runs": {"gap_may_close": "In an SCF for embedding: The band gap may be spurious or overestimated because this calculation uses exact exchange with too few k-points."}, "structures": {"about": "r²SCAN's places in the smaller cell, in Å, of the atoms near the change, at the minimum and then at the saddle, where like atoms are paired by nearness. The saddle needn't lie beside the minimum, so the arrows needn't show a single hop, and an atom's periodic image may be nearer to the guest than the place that is shown.", "unit_cell_ang": [[4.153, 0.0, 0.0], [0.0, 4.153, 0.0], [0.0, 0.0, 5.924]], "supercell_ang": [[0.0, 0.0, 11.847], [8.305, 8.305, 5.924], [-8.305, 8.305, -5.924]], "atoms": ["Pd 0.00 0.00 0.00 → 1.73 1.73 2.62", "Ga 0.00 -0.01 2.62 → -0.01 -0.02 2.63", "As 2.20 -0.01 1.35 → 2.17 -0.20 1.13", "As 0.00 2.06 3.99 → -0.20 2.17 4.12", "As -2.20 -0.01 1.35 → -2.07 -0.01 1.26", "As 2.07 4.13 1.28 → 2.07 4.15 1.27", "As 4.17 2.09 4.01 → 4.15 2.07 3.98", "As 0.00 2.07 -1.96 → 0.01 2.07 -1.92", "As 0.00 -2.09 -1.95 → -0.04 -2.10 -1.97", "In 2.09 2.05 -0.32 → 2.09 2.00 -0.33", "In -2.09 2.05 -0.32 → -2.07 2.06 -0.34", "In 2.09 -2.07 -0.32 → 2.07 -2.26 -0.47", "In -2.09 -2.07 -0.32 → -2.08 -2.08 -0.33", "In 2.07 2.06 5.59 → 2.01 2.09 5.58", "Ga 0.00 4.14 2.64 → -0.03 4.16 2.67", "Ga 4.27 -0.01 2.70 → 4.17 -0.04 2.58"]}, "run_times": ["r²SCAN single point, in the DFT code, 2 runs (65 atoms): 48 to 58 s each on 16 vCPUs (AMD EPYC).", "HSE06 single point, in the DFT code, 2 runs (65 atoms): 256 to 288 s each on 16 vCPUs (AMD EPYC).", "RPA+ single point on r²SCAN's orbitals, in the DFT code, 2 runs (65 atoms): 2,258 to 2,340 s each on 32 vCPUs (AMD EPYC).", "RPA+ single point on HSE06's orbitals, in the DFT code, with no result, 2 runs (65 atoms): 1,085 to 1,284 s each on 32 vCPUs (AMD EPYC).", "RPA+ single point on HSE06's orbitals, in the DFT code, 2 runs (65 atoms): 3,368 to 3,864 s each on 60 vCPUs (Intel Xeon)."]}